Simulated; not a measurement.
{"formula": "NiPS", "space_group": "Pmn2_1", "property": "magnetocrystalline anisotropy and orbital moments", "method": {"name": "r²SCAN with spin–orbit coupling, in the projected form, by second variation, summed by tetrahedra, without the spins' canting", "program": "dft", "known_error": "On 20 ferromagnetic metals in our tests, given their measured structures and orders, it had the measured easy direction for 16 and the anisotropy constant within a factor of two for 10, but another order can reverse its sign. r²SCAN has no unique form for spins that can tilt. On 60 random magnets with small cells, in the DFT code but with smearing, older PAW data and coarser k-meshes, the spin–orbit part in its multicollinear form, which we trust less, differed from the projected form's by a median of 21%, and had the other sign for 6."}, "notes": ["The anisotropy is for 0 K, and includes the dipolar energy. We haven't tested the orbital moments against measurements."], "caution": "Some of these results are doubtful; see the notes after them.", "values": {"anisotropy_constant_MJ_per_m3": 0.0006, "anisotropy_energy_meV_per_magnetic_atom": 0.0002, "easy_axis": "c", "hard_axis": "b", "direction_is_clear_of_the_k_point_error": false, "spin_magnetisation_T": 0.19, "orbital_moments_μB": {"spins along c": {"Ni": 0.03}, "spins along a": {"Ni": 0.029}}}, "structure": {"cell": {"a": 3.463, "b": 4.588, "c": 5.496}, "sites": [["Ni", "2a", 0, 0.238, 0], ["P", "2a", 0, 0.056, 0.384], ["S", "2a", 0, 0.4305, 0.6142]], "relaxed_in": "r²SCAN", "starting_structure": "a guess, made by putting other elements into a known structure and scaling its cell"}, "ground_state": {"method": "r²SCAN", "program": "dft", "energy_above_hull_meV_per_atom": 31, "magnetic_order": "ferromagnetic", "kind_of_order_is_decided_in_this_method": false}, "notes_on_the_results": {"notes": ["Spin–orbit coupling is added to the collinear state by second variation. In r²SCAN the spin moments within atomic spheres are Ni 0.58, S 0.07 μB.", "The easiest direction comes out as c. Spins along a cost 0.0002 meV per magnetic atom more, and along b, the hardest, 0.0042. The barrier between the first two is K = 0.0006 MJ/m³, to within about 0.0342 from the k-points and how they are summed. K is too near its error, so which direction is easier isn't settled.", "In meV per magnetic atom, the energy along a less that along c is made of +0.0048 from spin–orbit coupling in second variation with smearing, −0.0045 from removing the smearing and −0.0002 from the dipolar fields between the atoms (without a sample's shape). Half the change in each element's spin–orbit energy is Ni +0.0090, P +0.0033, S −0.0073. That splits what two elements cause together equally between them, and would add up to the first part if second order were exact. The shares leave out what removing the smearing adds, so they are at best a rough guide to which element causes the anisotropy.", "Orbital moments are means over a site's atoms, projected on orthogonalised (Löwdin) atomic orbitals, in second variation, and positive where parallel to the atom's spin.", "The anisotropy field 2|K|/M would be 0.0087 T and the hardness 0.15, but no field, magnetic hardness or energy product is given as a value, since K's sign isn't settled.", "The dipolar part is summed over the spin density of the run without spin–orbit coupling. It leaves out each atom's field on itself, taking an atom to be all the points that lie nearest to it.", "In its projected form, r²SCAN sees the spin density only along the direction that is being tested, so a tilt of the spins away from that direction has no exchange field. Symmetry lets the spins cant when they lie along some of these directions. The projected form leaves out the energy of that canting, which can exceed the whole anisotropy, and reverse its sign.", "The moments in this calculation differ from the ground state's by up to 0.12 μB, so it may be in another electronic state, with another anisotropy.", "The finest k-mesh has 4,224 points. The directions' energies are summed on it by tetrahedra, which have no smearing but converge more slowly with the k-mesh. The density, the spin and orbital moments and the elements' shares have a Gaussian smearing of 0.1 eV. The PAW data and the cutoff, of 528 eV, are the defaults of the DFT code.", "The remaining notes are on the crystal's structure and ground state.", "The crystal's relaxation began in space group P2_1 with 6 atoms in the primitive cell, and ended within 0.03 Å of the higher symmetry of space group Pmn2_1.", "The crystal lies 31 meV per atom above another structure of this formula, one built by analogy with a form of PdPS, in space group Pbcn.", "The magnetic order is undecided, since the lowest states are too close to rank with confidence. DFT often gives a metal weak moments that the real one lacks, so this one's may not be real."]}, "run_times": {"this_property": ["r²SCAN single point (6 atoms, 528 k-points, spin-polarised): 21 s on 4 vCPUs (Intel Xeon).", "NumPy and SciPy, dipolar sum over the spin density: 2 s on 4 vCPUs (Intel Xeon).", "r²SCAN single point with force-theorem magnetic anisotropy, continued from the converged state (6 atoms, 528 k-points, 4,224-point k-mesh for the non-self-consistent bands, spin-polarised): 2.3 min on 4 vCPUs (Intel Xeon).", "Together these used 11 vCPU-minutes."]}}